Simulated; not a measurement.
{"reaction": "Hf(NH2)2I2 + NH3 → Hf(NH2)3I + HI", "what": "Protolysis in the gas: the NH2 of NH3 takes the place of I on Hf, and that leaves with its H.", "about": "One reaction of two uncharged molecules in the gas. The first is a precursor for atomic layer or chemical vapour deposition, a fragment of one or the product of its earlier exchanges, and the other a co-reactant, etchant, by-product or radical that it may meet. Such reactions run where doses overlap, and are only analogues of those on a surface. The reaction was listed by rule, so the same pair may react faster in another way, and its molecules may never have been made. Each is taken as a monomer, though some, such as BH3 and many of Al's, dimerise. Formulas show which atoms are joined, and no multiple bonds.", "method": {"program": "PySCF 2.15.1, in Gaussian basis sets with density fitting. Elements beyond Kr have scalar-relativistic core potentials, and lighter ones no relativity.", "search": "The learned potential OrbMol-v2 searched each molecule's shapes, conformers and spins. It sought the path from random guesses with the bonds half made, and by drawing the free molecules together, and followed each saddle down on both sides. Isomers of one complex are taken to interconvert freely.", "structures": "The lowest few forms of each molecule and the lowest path's saddles were relaxed in ωB97X-D3(BJ), in def2-TZVP with def2-SVP on C and H. So were that path's intermediates, and the reactants' complex and the deepest one where the potential binds them by over 34 kJ/mol, in one whole spin. That functional also gave the harmonic vibrations (by finite differences), the dipoles, the Mayer bond orders and the Hirshfeld charges, whose free atoms are spherical, spin-restricted Hartree–Fock ones.", "energies": "Single points on those structures in def2-TZVPD, with no counterpoise correction. ωB97M-V is the main method, and each molecule has the spin that is lowest in it. Open shells are unrestricted, and so is a singlet saddle, pair's complex or molecule with a partly filled d shell, where ωB97X-D3(BJ) finds that lower. Those states were tested for stability only in that functional, from which the others start. The d⁰ molecules of Cr, Ru and Os were tested too, unless a doubt says otherwise, but are taken as open shells only where all four functionals prefer that by 8 kJ/mol or more, since exact exchange favours it. Other singlet molecules are restricted and untested. r²SCAN has no exact exchange, and usually puts barriers too low. Spin–orbit coupling is left out, but for the levels of free O, OH and halogen atoms, which are from separate first-order PBE0 runs in our DFT code.", "CCSD(T)": "On restricted Hartree–Fock orbitals with a frozen core, in def2-TZVPP, plus MP2's change on going to def2-QZVPP. It isn't extrapolated to a complete basis. Transition metals' outer s and p shells, and the d shells of Ga to Br and In to I, are correlated in these valence bases with no counterpoise correction, which overbinds their saddles and complexes (by up to 26 kJ/mol, or 39%, in a few tests in MP2).", "thermal_terms": "Ideal gases at 1 bar, of rigid rotors with unscaled harmonic vibrations, each in one conformer. The entropy of modes under about 100 cm⁻¹ is damped by Grimme's formula. All the methods share these terms.", "rates": "Transition-state theory from the free reactants over each saddle, with Eckart's tunnelling. That is in series with their meeting, as hard spheres 5 Å across, and with the products' parting, by detailed balance with such a meeting (or for a single product, with its falling apart at kT/h). They're forward rates, in the limit of high pressure, with any complex in a steady state. An error of 10 kJ/mol changes one eightfold at 300 °C. The shared entropies' error can be tenfold too, and isn't in the spread."}, "known_errors": ["Against measurements on small molecules, ωB97M-V missed three of our five marks. Its reaction enthalpies are off by 7 kJ/mol on average (8%) in 27 cases with no transition metal, which passed, and by 20 (24%) in 14 with one, which missed. Its 16 rates of abstraction are off threefold on average, which passed. Its 12 other rates are off twentyfold, and their changes between like cases by 106%, which missed. The worst are its only two of transition metals: Ti(NMe2)4 with NH3 is ten million times too slow, for no known reason, and Fe(CO)4 with H2, which changes spin, 20,000 times too fast. Its 20 activation energies are off by 7 kJ/mol (42%), which missed. In that order CCSD(T), which lacks that Ti case, is off by 6%, 16%, elevenfold, eightfold and 21%. Four more cases have no calculated rate. Nearly all the rates are of silanes and germanes, and none is of Mo, W, Ru, Rh or Ir, nor of an exchange between centres, a silylation, an addition to an oxo or a transfer of O.", "In 47 random cases with a rate, most of them small, a separate search from other random starts gave one over ten times higher in 1 (2%), by 300,000 times, and over ten times lower in 2.", "DFT refines only the potential's lowest saddle for a stage, unless that fails. "], "molecules": {"Hf(NH2)2I2": {"spin": "singlet", "reacting_bonds": ["Hf–I 2.69 Å, order 1.09"], "charges_e": ["Hf +0.61"], "dipole_D": 3.24, "symmetry_number": 1}, "NH3": {"spin": "singlet", "reacting_bonds": ["H–N 1.01 Å, order 1.00"], "dipole_D": 1.7, "symmetry_number": 3}, "Hf(NH2)3I": {"spin": "singlet", "reacting_bonds": ["Hf–N 2.03 Å, order 1.16"], "charges_e": ["Hf +0.70"], "dipole_D": 3.15, "symmetry_number": 3}, "HI": {"spin": "singlet", "reacting_bonds": ["H–I 1.61 Å, order 0.99"], "dipole_D": 0.51, "symmetry_number": 1}}, "reaction_enthalpy_at_298_K_kJ_mol": {"ωB97M-V": 72.6, "PW6B95-D3(BJ)": 80.8, "PBE0-D3(BJ)": 81.6, "r²SCAN-D4": 77.7, "CCSD(T)": 78.0, "range": "9.0 kJ/mol, 12% of their mean size", "signs": "agree"}, "of_which_zero_point_kJ_mol": -12.2, "reaction_entropy_at_298_K_J_mol_K": -4.7, "ωB97M-V_reaction_free_energy_at_1_bar_kJ_mol": {"100 °C": 73.8, "200 °C": 73.2, "300 °C": 72.2, "400 °C": 71.0}, "paths": [{"whole_spin": "singlet", "tries": 244, "path": "The lowest that one search found. A lower one may exist.", "another_search": "Those tries were in two searches, and the other's path is 3.2 powers of ten slower at 300 °C in ωB97M-V.", "stages": [{"no_barrier": "On the potential the free products can fall together into the reactants' complex with no barrier. ωB97X-D3(BJ) single points at 19 places on that approach, from +2 to -206 kJ/mol over those molecules in their lowest spins, show none over 4 kJ/mol, though one between two of them wouldn't show, and that functional and basis tend to bind more than ωB97M-V does."}], "lowest_complexes_found": [{"what": "the reactants' complex", "enthalpy_over_the_free_reactants_at_298_K_kJ_mol": {"ωB97M-V": -87.2, "PW6B95-D3(BJ)": -79.9, "PBE0-D3(BJ)": -81.8, "r²SCAN-D4": -80.7, "range": "7.3 kJ/mol, 9% of their mean size", "signs": "agree"}, "entropy_at_298_K_J_mol_K": -148.3, "parting": ["Hf–I 2.74 Å, order 0.95", "H–N 1.02 Å, order 0.97"], "forming": ["Hf–N 2.45 Å, order 0.32", "H–I 3.34 Å, order 0.00"], "charge_on_the_first_reactants_atoms_e": -0.23}]}], "rates": {"caution": "Some of these results are doubtful; see the notes after them.", "no_saddle": "The methods enter only by the reaction's free energy, so their agreement says nothing of the rate's error.", "°C": [100, 200, 300, 400], "log10_rate_constant_cm3_per_molecule_and_s": {"ωB97M-V": [-20.0, -17.7, -16.1, -15.0], "PW6B95-D3(BJ)": [-21.1, -18.6, -16.9, -15.7], "PBE0-D3(BJ)": [-21.2, -18.7, -16.9, -15.7], "r²SCAN-D4": [-20.7, -18.2, -16.6, -15.4], "CCSD(T)": [-20.7, -18.3, -16.6, -15.4], "range": [1.2, 1.0, 0.8, 0.7]}, "ωB97M-V_log10_chance_per_collision": [-10.7, -8.5, -7.0, -5.9], "ωB97M-V_limited_at_300_°C_by": "the products' parting, so this is only a ceiling, and the need to line up can make the real rate far lower", "notes_on_the_results": {"caution": ["The other search's path has a saddle, whose enthalpy in ωB97M-V is +60 kJ/mol over the free reactants, and gives a log10 rate constant of -19.3 at 300 °C. The path here may go through as narrow a pass, whose entropy its ceiling leaves out, so the real rate may be as low as that."]}}, "doubts": ["Some of these results are doubtful; see the notes after them."], "notes_on_the_results": {"doubts": ["The other search's path has a saddle, whose enthalpy in ωB97M-V is +60 kJ/mol over the free reactants, and gives a log10 rate constant of -19.3 at 300 °C. The path here may go through as narrow a pass, whose entropy its ceiling leaves out, so the real rate may be as low as that."]}, "run_times": ["search over shapes, conformers and spins, with the learned potential OrbMol-v2, 4 runs (2 to 11 atoms): 7 to 61 s each on 4 vCPUs (AMD EPYC, Intel Xeon).", "ωB97X-D3(BJ) relaxations and vibrations, and single points in four functionals, in PySCF, 2 runs (9 to 11 atoms): 520 to 997 s each on 8 vCPUs (AMD EPYC).", "ωB97X-D3(BJ) relaxations and vibrations, and single points in four functionals, in PySCF, 2 runs (2 to 4 atoms): 11 to 16 s each on 4 vCPUs (AMD EPYC).", "search for a reaction's path, with the learned potential OrbMol-v2, 2 runs (13 atoms): 288 to 531 s each on 16 vCPUs (AMD EPYC).", "ωB97X-D3(BJ) saddle search and vibrations, and single points in four functionals, in PySCF (13 atoms): 2,751 s on 8 vCPUs (AMD EPYC).", "ωB97X-D3(BJ) relaxation of a complex, its vibrations, and single points in four functionals, in PySCF, 2 runs (13 atoms): 934 to 980 s each on 8 vCPUs (AMD EPYC).", "CCSD(T) in a triple-zeta basis, and MP2 in that and a quadruple-zeta one, in PySCF (13 atoms): 2,242 s on 32 vCPUs (AMD EPYC).", "ωB97X-D3(BJ) single points along a path, in PySCF (13 atoms): 283 s on 8 vCPUs (AMD EPYC).", "CCSD(T) in a triple-zeta basis, and MP2 in that and a quadruple-zeta one, in PySCF, 2 runs (9 to 11 atoms): 985 to 1,463 s each on 16 vCPUs (AMD EPYC).", "CCSD(T) in a triple-zeta basis, and MP2 in that and a quadruple-zeta one, in PySCF, 2 runs (2 to 4 atoms): 5 to 8 s each on 4 vCPUs (AMD EPYC)."]}